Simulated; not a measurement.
{"property": "how strain changes a point defect's energies", "host": "silicon", "formula": "Si", "defect": "Bi on a site of Si paired with a vacancy of Si", "symbol": "Bi_Si–v_Si", "method": "Plane-wave PAW DFT, in a supercell of 256 sites with one k-point away from Γ, Gaussian smearing of 0.01 eV and no symmetry, at 0 K and without vibrations, dispersion or spin–orbit coupling. Each charge starts from its own lowest site, structure and spin, which a search of many sites, rebonded shapes and random moves had found in r²SCAN and HSE06, without strain and with an older build. Other low shapes or spins were tried again here, and any that came lower was taken. HSE06 relaxed the atoms to 0.005 eV/Å without strain, and to 0.01 at each strain of the series. DD-r²SCAN and r²SCAN each moved the atoms again, without strain. Each method has its own lattice and elastic constants, and its cutoff's middle is 390 eV in HSE06, 450 eV in DD-r²SCAN and 450 eV in r²SCAN. DD-r²SCAN is a dielectric-dependent global hybrid on r²SCAN, whose 8.5% of exact exchange is the inverse of r²SCAN's optical permittivity. G₀W₀ gives only the slope of the host's gap, on r²SCAN's orbitals and lattice and among 6×6×6 k-points, and warned that its gap or screening isn't converged. Each relaxed cell was searched for lower electronic states, with an open shell's net spin held. A strained one starts from the unstrained structure and magnetic order, so another form may come lower under strain. Dipoles come from the stress less the perfect supercell's, averaged over the defect's own symmetry. Charged formation energies have Kumagai and Oba's correction, with r²SCAN's static permittivity and its slope in the strain. Their dipoles take the band edge's own slope, in place of the program's estimated offset.", "known_error": "Against measurements, and as a share of their mean size, HSE06 missed the volumes of 12 dopants in Si, Ge, GaAs and diamond by 20% on average, the pressure shifts of 16 levels in Si, Ge, GaAs and InP by 19%, and the traceless dipoles of 6 defects in Si and diamond by 26%, with every clear sign right. Most of those levels' shifts are largely the band's own. No other host was checked, and so no oxide or nitride.", "definitions": "Strain and stress are positive in tension. The conventional cell's a lies along x and its b in the plane of x and y, and tensors are listed as xx, yy, zz, yz, xz and xy. The elastic dipole is minus the formation energy's slope in the strain, with the atoms' chemical potentials fixed. The relaxation volume is that energy's slope in the pressure, where 1 Å³ is 6.24 meV/GPa. It's the crystal's change of volume at a fixed number of sites. An atom's listed neighbours are only its nearest, and may leave out bonds that are over about a tenth longer. So these volumes and the series leave out the new site that a vacancy's atom may take elsewhere, which its formation volume and enthalpy would include. A charged defect's values depend on where its electrons go, and have the Fermi level tied to the valence band's top unless they name the conduction band. Where a strain splits either edge, dipoles and slopes take its mean, while the series takes the highest valence state and the lowest conduction one. Under biaxial strain the crystal is a film on the named plane with a free face, and under uniaxial stress a bar along the named direction with free sides, both by linear elasticity. Slopes are for the printed orientation under each equivalent plane or direction. The series takes at each sign the one that lowers the energy most, as if the defect could turn. Each charge is oriented and turned by itself, so the difference of two charges' printed slopes needn't be a level's.", "notes": ["At the charge +1: Another spin lay close in the search, so the spin is uncertain.", "At the charge 0: Another spin lay close in the search, so the spin is uncertain.", "At the charge -1: Another spin lay close in the search, so the spin is uncertain.", "At a biaxial strain of -2% in HSE06, the charge 0 may have changed its form, as an atom moved 0.52 Å and its spin moved.", "At a biaxial strain of -1% in HSE06, the charge 0 may have changed its form, as an atom moved 0.48 Å, its spin moved and its energy is 52 meV lower than the stresses account for."], "host_crystal": {"space_group": "Fd-3m", "a_b_c_Å": {"HSE06": [5.439, 5.439, 5.439], "DD-r²SCAN": [5.438, 5.438, 5.438], "r²SCAN": [5.444, 5.444, 5.444]}, "volume_per_atom_Å3": {"HSE06": 20.11, "DD-r²SCAN": 20.1, "r²SCAN": 20.17}, "bulk_modulus_GPa": {"HSE06": 98, "DD-r²SCAN": 99, "r²SCAN": 97}, "elastic_constants_in_HSE06_GPa": {"C11": 169, "C12": 63, "C44": 81}, "band_gap_eV": {"HSE06": 1.14, "DD-r²SCAN": 1.13, "r²SCAN": 0.77}, "gap_under_pressure_meV_per_GPa": {"HSE06": -17.8, "DD-r²SCAN": -17.0, "r²SCAN": -17.7, "G₀W₀": -15.4}, "dipole_to_add_per_unit_charge_for_the_conduction_band_in_HSE06_eV": [-1.7, -1.7, -1.7, 0.0, 0.0, 0.0]}, "states": [{"charge": 1, "net_spin_μB": 2, "structure_in_HSE06": {"point_group_within_0.04_Å": "m", "in_words": "One Bi has 3 Si at 2.72 to 2.76 Å, and lies 0.71 Å from a site of Si, which in the perfect crystal has 4 neighbours at a mean 2.35 Å. A site of Si, which in the perfect crystal has 4 neighbours at a mean 2.35 Å, is empty, with 1 Bi at 1.65 Å and 3 Si at 2.39 to 2.52 Å from its middle. The largest moments, in μB, are 0.40 on Si, 0.40 on Si and 0.11 on Bi.", "nearest_atoms_Å": ["Bi 0.47 0.49 -0.47", "Si -1.85 -1.85 -0.93", "Si 0.93 -1.85 1.85", "Si -1.90 1.00 1.90", "Si -0.55 2.25 -2.28", "Si 2.28 2.25 0.55", "Si 2.26 -0.58 -2.26"]}, "Bader_charges_and_volumes_in_HSE06": "Bi +0.06 e and 31.6 Å³", "elastic_dipole_eV": {"HSE06": [1.2, 2.0, 1.2, 0.6, 5.2, -0.6], "DD-r²SCAN": [1.4, 2.3, 1.4, 0.6, 5.6, -0.6], "r²SCAN": [0.9, 1.3, 0.9, 0.8, 5.5, -0.8]}, "relaxation_volume_Å3": {"HSE06": 2.4, "DD-r²SCAN": 2.7, "r²SCAN": 1.7}, "relaxation_volume_with_the_Fermi_level_at_the_conduction_band_Å3": {"HSE06": -0.4, "DD-r²SCAN": 0.0, "r²SCAN": -1.1}, "slopes_of_the_formation_energy": {"meV_per_%_of_biaxial_strain": {"(0 0 1), (1 0 0)": {"HSE06": -23, "DD-r²SCAN": -27, "r²SCAN": -15}, "(0 1 0)": {"HSE06": -10, "DD-r²SCAN": -10, "r²SCAN": -9}}, "meV_per_%_of_strain_under_uniaxial_stress": {"[1 1 0], [0 1 -1]": {"HSE06": -4, "DD-r²SCAN": -6, "r²SCAN": 1}, "[1 -1 0], [0 1 1]": {"HSE06": -17, "DD-r²SCAN": -19, "r²SCAN": -15}, "[1 0 -1]": {"HSE06": 50, "DD-r²SCAN": 55, "r²SCAN": 54}, "[1 0 1]": {"HSE06": -60, "DD-r²SCAN": -64, "r²SCAN": -63}}}}, {"charge": 0, "net_spin_μB": 1, "structure_in_HSE06": {"point_group_within_0.04_Å": "m", "in_words": "One Bi has 3 Si at 2.71 Å, and lies 0.65 Å from a site of Si, which in the perfect crystal has 4 neighbours at a mean 2.35 Å. A site of Si, which in the perfect crystal has 4 neighbours at a mean 2.35 Å, is empty, with 1 Bi at 1.71 Å and 3 Si at 2.37 Å from its middle. The largest moments, in μB, are 0.40 on Si, 0.40 on Si and -0.36 on Si.", "nearest_atoms_Å": ["Bi 0.50 0.48 -0.50", "Si -1.88 0.87 1.88", "Si -1.88 -1.83 -0.88", "Si 0.88 -1.83 1.88", "Si 2.27 -0.55 -2.27", "Si -0.56 2.26 -2.26", "Si 2.26 2.26 0.56"]}, "Bader_charges_and_volumes_in_HSE06": "Bi +0.11 e and 30.7 Å³", "elastic_dipole_eV": {"HSE06": [1.9, -0.3, 1.9, 0.8, 1.4, -0.8], "DD-r²SCAN": [2.2, 0.4, 2.2, 1.2, 1.7, -1.2], "r²SCAN": [1.6, -0.2, 1.6, 1.3, 1.9, -1.3]}, "relaxation_volume_Å3": {"HSE06": 1.9, "DD-r²SCAN": 2.6, "r²SCAN": 1.7}, "slopes_of_the_formation_energy": {"meV_per_%_of_biaxial_strain": {"(0 0 1), (1 0 0)": {"HSE06": -2, "DD-r²SCAN": -10, "r²SCAN": -2}, "(0 1 0)": {"HSE06": -39, "DD-r²SCAN": -41, "r²SCAN": -34}}, "meV_per_%_of_strain_under_uniaxial_stress": {"[1 1 0], [0 1 -1]": {"HSE06": 7, "DD-r²SCAN": 8, "r²SCAN": 13}, "[1 -1 0], [0 1 1]": {"HSE06": -9, "DD-r²SCAN": -17, "r²SCAN": -15}, "[1 0 -1]": {"HSE06": -3, "DD-r²SCAN": -1, "r²SCAN": 4}, "[1 0 1]": {"HSE06": -33, "DD-r²SCAN": -37, "r²SCAN": -36}}}}, {"charge": -1, "net_spin_μB": 2, "structure_in_HSE06": {"point_group_within_0.04_Å": "3m", "in_words": "One Bi has 3 Si at 2.70 Å, and lies 0.59 Å from a site of Si, which in the perfect crystal has 4 neighbours at a mean 2.35 Å. A site of Si, which in the perfect crystal has 4 neighbours at a mean 2.35 Å, is empty, with 1 Bi at 1.77 Å and 3 Si at 2.23 Å from its middle. The largest moments, in μB, are 0.31 on Si, 0.31 on Si and 0.31 on Si.", "nearest_atoms_Å": ["Bi 0.51 0.51 -0.51", "Si -1.82 0.74 1.81", "Si -1.81 -1.81 -0.74", "Si 0.74 -1.81 1.81", "Si 2.26 -0.56 -2.26", "Si -0.56 2.26 -2.26", "Si 2.26 2.26 0.56"]}, "Bader_charges_and_volumes_in_HSE06": "Bi +0.17 e and 29.5 Å³", "elastic_dipole_eV": {"HSE06": [-1.1, -1.1, -1.1, -0.5, -0.5, 0.5], "DD-r²SCAN": [-0.6, -0.6, -0.6, -0.3, -0.3, 0.3], "r²SCAN": [-0.7, -0.7, -0.7, 0.1, 0.1, -0.1]}, "relaxation_volume_Å3": {"HSE06": -1.9, "DD-r²SCAN": -1.0, "r²SCAN": -1.1}, "relaxation_volume_with_the_Fermi_level_at_the_conduction_band_Å3": {"HSE06": 1.0, "DD-r²SCAN": 1.7, "r²SCAN": 1.7}, "slopes_of_the_formation_energy": {"meV_per_%_of_biaxial_strain": {"(0 0 1), (0 1 0), (1 0 0)": {"HSE06": 14, "DD-r²SCAN": 8, "r²SCAN": 8}}, "meV_per_%_of_strain_under_uniaxial_stress": {"[1 1 0], [1 0 -1], [0 1 -1]": {"HSE06": 2, "DD-r²SCAN": 1, "r²SCAN": 5}, "[1 -1 0], [0 1 1], [1 0 1]": {"HSE06": 12, "DD-r²SCAN": 7, "r²SCAN": 2}}}}], "levels": [{"transition": "(+1/0)", "above_the_valence_band_eV": {"HSE06": 0.19, "DD-r²SCAN": 0.14, "r²SCAN": 0.02}, "growth_of_its_distance_from_the_valence_band_meV_per_GPa": {"HSE06": -4, "DD-r²SCAN": -1, "r²SCAN": 0}, "growth_of_its_distance_from_the_conduction_band_meV_per_GPa": {"HSE06": -14, "DD-r²SCAN": -16, "r²SCAN": -18}}, {"transition": "(0/-1)", "above_the_valence_band_eV": {"HSE06": 0.75, "DD-r²SCAN": 0.78, "r²SCAN": 0.56}, "growth_of_its_distance_from_the_valence_band_meV_per_GPa": {"HSE06": -23, "DD-r²SCAN": -22, "r²SCAN": -17}, "growth_of_its_distance_from_the_conduction_band_meV_per_GPa": {"HSE06": 5, "DD-r²SCAN": 5, "r²SCAN": 0}}], "agreement_of_the_methods": "Each of the defect's volumes and slopes has 3 methods. Of the 20 that aren't close to zero, they differ on the sign of 1 (the shift of (0/-1) from the conduction band), and their range is a median 40% of the largest size. They agree on the order of the charges' volumes.", "series_in_HSE06": {"hydrostatic_pressure": {"volume_change_%": [-1.5, 0.0, 1.5], "pressure_GPa": [1.52, 0.0, -1.42], "band_gap_eV": [1.109, 1.136, 1.162], "charge_+1": {"change_in_formation_energy_meV": [12, 0, -33], "the_same_at_the_conduction_band_meV": [-15, 0, -7], "mean_distance_from_Bi_to_its_3_nearest_Si_Å": [2.739, 2.734, 2.729], "mean_distance_from_an_empty_site_of_Si_to_its_neighbours_Å": [2.183, 2.238, 2.294]}, "charge_0": {"change_in_formation_energy_meV": [7, 0, -26], "mean_distance_from_Bi_to_its_3_nearest_Si_Å": [2.707, 2.711, 2.713], "mean_distance_from_an_empty_site_of_Si_to_its_neighbours_Å": [2.16, 2.206, 2.252]}, "charge_-1": {"change_in_formation_energy_meV": [-28, 0, 9], "mean_distance_from_Bi_to_its_3_nearest_Si_Å": [2.685, 2.697, 2.708], "mean_distance_from_an_empty_site_of_Si_to_its_neighbours_Å": [2.073, 2.114, 2.151]}, "(+1/0)_above_the_valence_band_eV": [0.19, 0.194, 0.201], "(0/-1)_above_the_valence_band_eV": [0.717, 0.752, 0.787]}, "biaxial_strain_on_(0 0 1)_unless_another_is_named": {"strain_%": [-2.0, -1.0, 0.0, 1.0, 2.0], "stress_GPa": [-3.92, -1.9, 0.0, 1.8, 3.49], "volume_change_per_unit_strain": 1.26, "band_gap_eV": [0.89, 1.015, 1.136, 0.965, 0.799], "rise_of_the_valence_top_beyond_its_mean_slope_meV": [97, 46, 0, 86, 169], "what_spin–orbit_coupling_would_add_to_that_rise_meV": [0, 0, 0, -14, -16], "charge_+1": {"plane": ["(0 1 0)", "(0 1 0)", null, "(0 0 1)", "(0 0 1)"], "change_in_formation_energy_meV": [-12, 22, 0, 39, 34], "the_same_at_the_conduction_band_meV": [-258, -99, 0, -132, -303], "mean_distance_from_Bi_to_its_3_nearest_Si_Å": [2.761, 2.753, 2.734, 2.733, 2.734], "mean_distance_from_an_empty_site_of_Si_to_its_neighbours_Å": [2.131, 2.176, 2.238, 2.278, 2.317]}, "charge_0": {"plane": ["(0 0 1)", "(0 0 1)", null, "(0 1 0)", "(0 1 0)"], "change_in_formation_energy_meV": [-414, -163, 0, -56, -143], "mean_distance_from_Bi_to_its_3_nearest_Si_Å": [2.656, 2.66, 2.711, 2.71, 2.711], "mean_distance_from_an_empty_site_of_Si_to_its_neighbours_Å": [2.045, 2.074, 2.206, 2.241, 2.273]}, "charge_-1": {"change_in_formation_energy_meV": [-293, -106, 0, -100, -235], "mean_distance_from_Bi_to_its_3_nearest_Si_Å": [2.687, 2.692, 2.697, 2.711, 2.719], "mean_distance_from_an_empty_site_of_Si_to_its_neighbours_Å": [2.041, 2.078, 2.114, 2.147, 2.18]}, "(+1/0)_above_the_valence_band_eV": [-0.207, 0.009, 0.194, 0.099, 0.017], "notes": ["At -2%, (+1/0) lies in the valence band, so the charge +1 isn't stable in the gap there, though the supercell holds it."], "(0/-1)_above_the_valence_band_eV": [0.872, 0.809, 0.752, 0.708, 0.659]}, "uniaxial_stress_along_[1 1 0]_unless_another_is_named": {"strain_%": [-1.0, 0.0, 1.0], "stress_GPa": [-1.76, 0.0, 1.7], "volume_change_per_unit_strain": 0.59, "band_gap_eV": [1.027, 1.136, 1.048], "rise_of_the_valence_top_beyond_its_mean_slope_meV": [74, 0, 40], "what_spin–orbit_coupling_would_add_to_that_rise_meV": [-13, 0, -5], "charge_+1": {"direction": ["[1 0 -1]", null, "[1 0 1]"], "change_in_formation_energy_meV": [0, 0, -28], "the_same_at_the_conduction_band_meV": [-109, 0, -116], "mean_distance_from_Bi_to_its_3_nearest_Si_Å": [2.754, 2.734, 2.739], "mean_distance_from_an_empty_site_of_Si_to_its_neighbours_Å": [2.199, 2.238, 2.254]}, "charge_0": {"direction": ["[1 1 0]", null, "[1 0 1]"], "change_in_formation_energy_meV": [-16, 0, -41], "mean_distance_from_Bi_to_its_3_nearest_Si_Å": [2.721, 2.711, 2.718], "mean_distance_from_an_empty_site_of_Si_to_its_neighbours_Å": [2.188, 2.206, 2.223]}, "charge_-1": {"direction": ["[1 -1 0]", null, "[1 1 0]"], "change_in_formation_energy_meV": [-100, 0, -49], "mean_distance_from_Bi_to_its_3_nearest_Si_Å": [2.686, 2.697, 2.698], "mean_distance_from_an_empty_site_of_Si_to_its_neighbours_Å": [2.091, 2.114, 2.125]}, "(+1/0)_above_the_valence_band_eV": [0.177, 0.194, 0.181], "(0/-1)_above_the_valence_band_eV": [0.668, 0.752, 0.743]}}, "run_times": ["r²SCAN relaxation and search for lower states of the perfect supercell, in the DFT code (256 atoms): 158 s on 16 vCPUs (AMD EPYC).", "r²SCAN relaxation, in the DFT code, 7 runs (255 atoms): 302 to 747 s each on 8 vCPUs (AMD EPYC 9755, Intel Xeon).", "HSE06 relaxation and search for lower states of the perfect supercell, in the DFT code (256 atoms): 30 s on one H200.", "HSE06 relaxation, in the DFT code, 6 runs (255 atoms): 16 to 22 s each on one H100.", "HSE06 relaxation and search for lower states, in the DFT code, 4 runs (255 atoms): 44 to 54 s each on one H100.", "HSE06 relaxations and searches for lower states under strain of the perfect supercell, in the DFT code, 3 runs (256 atoms): 59 to 105 s each on one H100.", "HSE06 relaxations and searches for lower states under strain of the perfect supercell, in the DFT code, 4 runs (256 atoms): 56 to 65 s each on one H200.", "HSE06 relaxations and searches for lower states under strain, in the DFT code, 3 runs (255 atoms): 280 to 293 s each on one H100.", "DD-r²SCAN relaxation and search for lower states of the perfect supercell, in the DFT code (256 atoms): 47 s on one H200.", "DD-r²SCAN relaxation and search for lower states, in the DFT code, 3 runs (255 atoms): 75 to 88 s each on one H100.", "r²SCAN relaxation and search for lower states, in the DFT code, 3 runs (255 atoms): 590 to 1,014 s each on 16 vCPUs (AMD EPYC 9755, Intel Xeon 6975P-C, Intel Xeon Platinum 8488C)."]}